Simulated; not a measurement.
{"material": "Fm-3m BaSe(100) on P2/c GdTaO₄(001)", "family": "junctions of semiconductors and insulators", "design": {"substrate": "GdTaO4", "film": "BaSe", "fit": 1}, "method": "One abrupt interface between two stoichiometric slabs in vacuum, at 0 K, with the film strained to the substrate. Indices are on the axes of each space group's standard setting. Each crystal was relaxed beforehand in r²SCAN+rVV10 in VASP. The learned potential PET-MAD ranked its faces and endings, and with D3 chose the arrangement, and but for magnetic metals and some other magnets set the film's thinning and inner displacements and each slab's far face, which DFT holds as they are. r²SCAN+rVV10 in our DFT code (PAW, 480 eV, dipole correction) relaxed up to 6 Å on each side of the interface, and the same atoms of each slab alone, for up to three pairs of endings. The values are those of the pair with the highest work of separation less the cost of its two cuts, which is the potential's less what the bare slabs gain in DFT. Band edges are those of the unstrained bulk crystals in HSE06, plus any spin–orbit shift from r²SCAN in VASP, lined up by the atoms' potentials in each slab's middle, and followed to the interface along any field there.", "check_against_measurements": {"summary": "The valence offsets were compared with published measurements on 103 pairs, whatever face was measured, and the conduction offsets on 40, many of them derived from measured gaps. They were 0.91 and 0.93 eV off (root mean square). Half of the valence offsets were within 0.38 eV, but 19 missed by over 1 eV, and the worst by 3.9 eV. Sorted afterwards, those with a face that is said to be made neutral by a partly filled plane, or with a warning of a field, did no better than predicting no change, and those with a gap of over 6 eV were about 1.2 eV off. The work and the dipole are unchecked. About a fifth of the library was added after this comparison: most of its magnets, ordered alloys and semimetals, every crystal of over 24 atoms, and those with Pr, Nd or a noble gas.", "properties": {"valence offset": {"bar": "missed, with a mean error in a change of 0.92 eV, against a bar of 0.35 and 1.76 for predicting no change", "least_change_taken_as_resolved": "0.95 eV"}, "conduction offset": {"bar": "missed, with a mean error in a change of 0.70 eV, against a bar of 0.35 and 1.42 for predicting no change", "least_change_taken_as_resolved": "0.95 eV"}}}, "known_limit": "Where our DFT code holds a lanthanide's 4f shell in the core, it uses pslibrary's PAW files with an added f projector. That projector was set by agreement with VASP, so a repeat in VASP isn't wholly independent. Our DFT code often warns that a k-mesh, which is shifted off Γ, lacks the crystal's symmetry. For 107 bulk crystals with that warning, the HSE06 gaps were within 0.1 eV of VASP's. Its effect on the slabs is untested.", "warnings": ["The 4f electrons of Gd are held in the core, as for a trivalent atom, by pslibrary's PAW files with an added f projector that was set by agreement with VASP.", "Nothing tests how far the two crystals would react in time, or whether this interface could be grown. Other faces, endings or oxygen contents can give very different values."], "caution": "Some of these results are doubtful; see the notes after them.", "substrate": {"formula": "GdTaO4", "space_group": "P2/c", "lattice_lengths_A": [5.141, 5.462, 5.326], "face": "(001)", "cells_in_the_ending": 1, "outer_planes_before_relaxing": "O, O at 0.5 Å, GdTa at 1.3 Å, O at 2.1 Å (the cut goes through a plane of O₂, and leaves it partly filled, with O)", "on_the_relaxed_bare_face": "each element's outermost atom lies at a depth of 0.0 Å for O, 1.1 Å for Gd and 1.1 Å for Ta", "hse06_gap_eV": 5.6, "r2scan_rvv10_gap_without_spin_orbit_coupling_eV": 4.54, "spin_orbit_coupling_included": true, "bare_ionisation_energy_eV": 8.45, "bare_electron_affinity_eV": 2.85}, "film": {"formula": "BaSe", "space_group": "Fm-3m", "lattice_lengths_A": [6.609, 6.609, 6.609], "face": "(100)", "cells_in_the_ending": 1, "outer_planes_before_relaxing": "BaSe, BaSe at 3.3 Å", "on_the_relaxed_bare_face": "each element's outermost atom lies at a depth of 0.0 Å for Se and 0.0 Å for Ba", "note": "The lattice lengths are the unstrained crystal's, and the bare levels the strained film's.", "hse06_gap_eV": 2.67, "r2scan_rvv10_gap_without_spin_orbit_coupling_eV": 2.31, "spin_orbit_coupling_included": true, "bare_ionisation_energy_eV": 4.82, "bare_electron_affinity_eV": 2.15}, "fit": "5 cells of BaSe(100) on 4 of GdTaO₄(001), with [031] along [100], in 112.3 Å² and 228 atoms; the film is strained by +4.5% and −1.6% in the plane and −0.2% along its normal", "values": {"valence_offset_eV": 2.79, "conduction_offset_eV": -0.14, "work_of_separation_J_per_m2": 0.6, "shortest_distance_across_A": 2.68, "interface_dipole_eV": -0.84, "alignment": "between types I and II, as the two conduction edges are nearly level"}, "standard_errors": {}, "definitions": {"valence_offset_eV": "The film's valence edge less the substrate's.", "conduction_offset_eV": "The film's conduction edge less the substrate's.", "work_of_separation_J_per_m2": "The energy to part the interface into two relaxed slabs, with the film still strained.", "shortest_distance_across_A": "The shortest distance between an atom of the substrate and one of the film.", "interface_dipole_eV": "How far joining raises the film's levels against the substrate's, from where a common vacuum level puts them."}, "search": ["the learned potential PET-MAD, with D3's dispersion, relaxed 32 placings, and has a work of separation of 0.68 J/m² for this one", "GdTaO₄ ends, before relaxing and in one cell of its face, in O, O at 0.5 Å, GdTa at 1.3 Å, O at 2.1 Å (the cut goes through a plane of O₂, and leaves it partly filled, with O)", "BaSe ends, before relaxing and in one cell of its face, in BaSe, BaSe at 3.3 Å", "the potential has no spin, and was given Y in place of Gd"], "other_endings": [], "bonding": "shortest distance across 2.68 Å (Ba–O, the film's atom first); contacts within 1.17 times their covalent radii and 0.7 Å of both atoms' shortest: Ba–O 7.1 per nm² at 2.68–2.95 Å, Se–Gd 1.8 per nm² at 2.96–3.10 Å", "structure": {"cell_A": [[10.282, 0.0, 0.0], [0.0, 10.923, 0.0], [0.0, 0.0, 50.4]], "symbols": "O O Gd Ta O O O O Gd Ta O O O O Gd Ta O O O O Gd Ta O O O O Gd Ta O O O O Gd Ta O O O O Gd Ta O O O O Gd Ta O O O O Gd Ta O O O O Gd Ta O O O O Gd Ta O O O O Gd Ta O O O O Gd Ta O O O O Gd Ta O O O O Gd Ta O O O O Gd Ta O O O O Gd Ta O O O O Gd Ta O O O O Gd Ta O O O O Gd Ta O O O O Gd Ta O O O O Gd Ta O O O O Gd Ta O O O O Gd Ta O O O O Gd Ta O O O O Gd Ta O O O O Gd Ta O O O O Gd Ta O O Ba Se Ba Se Ba Se Ba Se Ba Se Ba Se Ba Se Ba Se Ba Se Ba Se Ba Se Ba Se Ba Se Ba Se Ba Se Ba Se Ba Se Ba Se Ba Se Ba Se Ba Se Ba Se Ba Se Ba Se Ba Se Ba Se Ba Se Ba Se Ba Se Ba Se", "substrate_atoms": 168, "positions_from_the_learned_potential_A": [[0.25, 2.74, 6.83], [3.38, 5.14, 7.01], [1.88, 1.29, 7.93], [4.48, 3.94, 7.88], [0.67, 5.08, 8.62], [3.16, 2.97, 8.96], [0.49, 2.45, 9.43], [3.1, 0.41, 9.69], [1.69, 4.16, 10.51], [4.28, 1.62, 10.52], [0.29, 0.4, 11.32], [2.93, 2.41, 11.73], [0.17, 3.02, 11.94], [2.78, 5.01, 12.36], [1.39, 1.28, 13.14], [3.96, 3.79, 13.14], [0.0, 5.01, 13.93], [2.63, 3.07, 14.42], [4.99, 2.39, 14.51], [2.47, 0.46, 15.0], [1.08, 4.18, 15.79], [3.65, 1.68, 15.79], [4.84, 0.46, 16.57], [2.32, 2.39, 17.07], [4.68, 3.07, 17.15], [2.16, 5.01, 17.65], [0.77, 1.28, 18.43], [3.34, 3.79, 18.43], [4.53, 5.01, 19.21], [1.99, 3.06, 19.7], [4.35, 2.34, 19.75], [1.83, 0.44, 20.29], [0.49, 4.15, 21.12], [3.01, 1.67, 21.06], [4.11, 0.4, 21.96], [1.76, 2.46, 22.32], [4.26, 3.08, 22.24], [1.57, 5.03, 23.16], [0.2, 1.28, 23.67], [3.25, 4.16, 23.5], [4.2, 5.32, 24.57], [3.53, 2.72, 24.66], [0.25, 8.2, 6.83], [3.38, 10.6, 7.01], [1.88, 6.76, 7.93], [4.48, 9.41, 7.88], [0.67, 10.54, 8.62], [3.16, 8.44, 8.96], [0.49, 7.91, 9.43], [3.1, 5.87, 9.69], [1.69, 9.62, 10.51], [4.28, 7.09, 10.52], [0.29, 5.86, 11.32], [2.93, 7.87, 11.73], [0.17, 8.48, 11.94], [2.78, 10.47, 12.36], [1.39, 6.74, 13.14], [3.96, 9.25, 13.14], [0.0, 10.47, 13.93], [2.63, 8.53, 14.42], [4.99, 7.86, 14.51], [2.47, 5.92, 15.0], [1.08, 9.64, 15.79], [3.65, 7.14, 15.79], [4.84, 5.92, 16.57], [2.32, 7.86, 17.07], [4.68, 8.53, 17.15], [2.16, 10.47, 17.65], [0.77, 6.74, 18.43], [3.34, 9.25, 18.43], [4.53, 10.47, 19.21], [2.02, 8.48, 19.67], [4.4, 7.83, 19.86], [1.85, 5.86, 20.3], [0.42, 9.66, 21.03], [3.03, 7.08, 21.04], [4.1, 5.76, 21.96], [1.66, 7.91, 22.14], [4.13, 8.39, 22.53], [1.38, 10.53, 22.91], [0.28, 6.78, 23.65], [2.71, 9.35, 23.53], [3.69, 10.48, 24.56], [1.79, 8.29, 24.72], [5.39, 2.74, 6.83], [8.52, 5.14, 7.01], [7.02, 1.29, 7.93], [9.62, 3.94, 7.88], [5.81, 5.08, 8.62], [8.3, 2.97, 8.96], [5.63, 2.45, 9.43], [8.24, 0.41, 9.69], [6.83, 4.16, 10.51], [9.42, 1.62, 10.52], [5.43, 0.4, 11.32], [8.07, 2.41, 11.73], [5.31, 3.02, 11.94], [7.92, 5.01, 12.36], [6.53, 1.28, 13.14], [9.1, 3.79, 13.14], [5.14, 5.01, 13.93], [7.77, 3.07, 14.42], [10.13, 2.39, 14.51], [7.61, 0.46, 15.0], [6.22, 4.18, 15.79], [8.79, 1.68, 15.79], [9.98, 0.46, 16.57], [7.46, 2.39, 17.07], [9.82, 3.07, 17.15], [7.3, 5.01, 17.65], [5.91, 1.28, 18.43], [8.49, 3.79, 18.43], [9.67, 5.01, 19.21], [7.14, 3.0, 19.64], [9.52, 2.42, 19.9], [6.97, 0.42, 20.3], [5.71, 4.16, 20.98], [8.13, 1.65, 21.08], [9.26, 0.4, 21.93], [6.88, 2.53, 22.21], [9.34, 3.02, 22.66], [6.71, 5.1, 22.97], [5.14, 1.28, 23.85], [7.98, 3.93, 23.75], [9.15, 5.14, 24.59], [7.17, 2.64, 24.79], [5.39, 8.2, 6.83], [8.52, 10.6, 7.01], [7.02, 6.76, 7.93], [9.62, 9.41, 7.88], [5.81, 10.54, 8.62], [8.3, 8.44, 8.96], [5.63, 7.91, 9.43], [8.24, 5.87, 9.69], [6.83, 9.62, 10.51], [9.42, 7.09, 10.52], [5.43, 5.86, 11.32], [8.07, 7.87, 11.73], [5.31, 8.48, 11.94], [7.92, 10.47, 12.36], [6.53, 6.74, 13.14], [9.1, 9.25, 13.14], [5.14, 10.47, 13.93], [7.77, 8.53, 14.42], [10.13, 7.86, 14.51], [7.61, 5.92, 15.0], [6.22, 9.64, 15.79], [8.79, 7.14, 15.79], [9.98, 5.92, 16.57], [7.46, 7.86, 17.07], [9.82, 8.53, 17.15], [7.3, 10.47, 17.65], [5.91, 6.74, 18.43], [8.49, 9.25, 18.43], [9.67, 10.47, 19.21], [7.15, 8.5, 19.67], [9.54, 7.89, 19.88], [7.05, 5.9, 20.28], [5.6, 9.67, 21.06], [8.19, 7.13, 21.07], [9.4, 5.92, 21.89], [6.84, 7.98, 22.16], [9.25, 8.5, 22.69], [6.53, 10.56, 23.01], [5.5, 6.83, 23.59], [7.86, 9.46, 23.73], [8.84, 10.76, 24.62], [6.84, 8.28, 24.77], [7.2, 4.52, 43.54], [8.22, 1.24, 43.57], [8.23, 1.23, 40.33], [7.2, 4.52, 40.33], [7.19, 4.51, 37.03], [8.22, 1.24, 37.03], [8.22, 1.24, 33.73], [7.19, 4.51, 33.73], [7.16, 4.51, 30.46], [8.25, 1.23, 30.42], [8.13, 1.24, 26.98], [7.1, 4.72, 27.35], [9.25, 8.89, 43.54], [10.28, 5.61, 43.57], [0.0, 5.6, 40.33], [9.25, 8.89, 40.33], [9.25, 8.88, 37.03], [10.28, 5.61, 37.03], [10.28, 5.61, 33.73], [9.25, 8.88, 33.73], [9.29, 8.86, 30.37], [0.0, 5.5, 30.5], [10.17, 5.47, 27.22], [9.38, 8.6, 27.18], [3.08, 6.7, 43.54], [4.11, 3.43, 43.57], [4.11, 3.42, 40.33], [3.08, 6.7, 40.33], [3.08, 6.7, 37.03], [4.11, 3.42, 37.03], [4.11, 3.42, 33.73], [3.08, 6.7, 33.73], [3.08, 6.7, 30.45], [4.05, 3.41, 30.47], [4.13, 3.65, 27.05], [3.08, 6.72, 27.34], [5.14, 0.15, 43.54], [6.17, 7.8, 43.57], [6.17, 7.79, 40.33], [5.14, 0.15, 40.33], [5.14, 0.14, 37.03], [6.17, 7.79, 37.03], [6.17, 7.79, 33.73], [5.14, 0.14, 33.73], [5.15, 0.22, 30.38], [6.18, 7.87, 30.56], [6.23, 7.87, 27.34], [5.16, 0.34, 27.14], [1.03, 2.34, 43.54], [2.06, 9.98, 43.57], [2.06, 9.97, 40.33], [1.03, 2.33, 40.33], [1.03, 2.33, 37.03], [2.05, 9.98, 37.03], [2.05, 9.98, 33.73], [1.03, 2.33, 33.73], [1.02, 2.28, 30.4], [2.06, 10.03, 30.44], [2.13, 9.82, 27.04], [0.84, 2.18, 26.46]], "relaxed_positions_A": [[0.25, 2.74, 6.83], [3.38, 5.14, 7.01], [1.88, 1.29, 7.93], [4.48, 3.94, 7.88], [0.67, 5.08, 8.62], [3.16, 2.97, 8.96], [0.49, 2.45, 9.43], [3.1, 0.41, 9.69], [1.69, 4.16, 10.51], [4.28, 1.62, 10.52], [0.29, 0.4, 11.32], [2.93, 2.41, 11.73], [0.17, 3.02, 11.94], [2.78, 5.01, 12.36], [1.39, 1.28, 13.14], [3.96, 3.79, 13.14], [0.0, 5.01, 13.93], [2.63, 3.07, 14.42], [4.99, 2.39, 14.51], [2.47, 0.46, 15.0], [1.08, 4.18, 15.79], [3.65, 1.68, 15.79], [4.84, 0.46, 16.57], [2.32, 2.39, 17.07], [4.68, 3.07, 17.15], [2.16, 5.01, 17.65], [0.77, 1.28, 18.43], [3.34, 3.79, 18.43], [4.53, 5.01, 19.21], [1.99, 3.07, 19.69], [4.34, 2.34, 19.75], [1.85, 0.43, 20.31], [0.49, 4.15, 21.14], [3.03, 1.67, 21.09], [4.11, 0.44, 22.04], [1.73, 2.43, 22.34], [4.14, 3.18, 22.19], [1.52, 4.99, 23.19], [0.16, 1.28, 23.74], [3.15, 4.0, 23.57], [4.16, 5.17, 24.55], [3.48, 2.56, 24.69], [0.25, 8.2, 6.83], [3.38, 10.6, 7.01], [1.88, 6.76, 7.93], [4.48, 9.41, 7.88], [0.67, 10.54, 8.62], [3.16, 8.44, 8.96], [0.49, 7.91, 9.43], [3.1, 5.87, 9.69], [1.69, 9.62, 10.51], [4.28, 7.09, 10.52], [0.29, 5.86, 11.32], [2.93, 7.87, 11.73], [0.17, 8.48, 11.94], [2.78, 10.47, 12.36], [1.39, 6.74, 13.14], [3.96, 9.25, 13.14], [0.0, 10.47, 13.93], [2.63, 8.53, 14.42], [4.99, 7.86, 14.51], [2.47, 5.92, 15.0], [1.08, 9.64, 15.79], [3.65, 7.14, 15.79], [4.84, 5.92, 16.57], [2.32, 7.86, 17.07], [4.68, 8.53, 17.15], [2.16, 10.47, 17.65], [0.77, 6.74, 18.43], [3.34, 9.25, 18.43], [4.53, 10.47, 19.21], [2.01, 8.5, 19.66], [4.38, 7.85, 19.84], [1.87, 5.87, 20.31], [0.42, 9.65, 21.06], [3.04, 7.1, 21.06], [4.16, 5.85, 21.94], [1.65, 7.9, 22.16], [4.1, 8.41, 22.54], [1.37, 10.51, 22.98], [0.23, 6.74, 23.72], [2.65, 9.28, 23.58], [3.69, 10.33, 24.65], [1.73, 8.23, 24.76], [5.39, 2.74, 6.83], [8.52, 5.14, 7.01], [7.02, 1.29, 7.93], [9.62, 3.94, 7.88], [5.81, 5.08, 8.62], [8.3, 2.97, 8.96], [5.63, 2.45, 9.43], [8.24, 0.41, 9.69], [6.83, 4.16, 10.51], [9.42, 1.62, 10.52], [5.43, 0.4, 11.32], [8.07, 2.41, 11.73], [5.31, 3.02, 11.94], [7.92, 5.01, 12.36], [6.53, 1.28, 13.14], [9.1, 3.79, 13.14], [5.14, 5.01, 13.93], [7.77, 3.07, 14.42], [10.13, 2.39, 14.51], [7.61, 0.46, 15.0], [6.22, 4.18, 15.79], [8.79, 1.68, 15.79], [9.98, 0.46, 16.57], [7.46, 2.39, 17.07], [9.82, 3.07, 17.15], [7.3, 5.01, 17.65], [5.91, 1.28, 18.43], [8.49, 3.79, 18.43], [9.67, 5.01, 19.21], [7.14, 3.02, 19.64], [9.51, 2.42, 19.9], [6.98, 0.43, 20.31], [5.71, 4.19, 21.02], [8.12, 1.67, 21.11], [9.23, 0.39, 21.95], [6.86, 2.54, 22.23], [9.29, 3.01, 22.66], [6.7, 5.08, 23.02], [5.16, 1.12, 24.12], [7.95, 3.88, 23.79], [9.14, 5.08, 24.62], [7.19, 2.56, 24.84], [5.39, 8.2, 6.83], [8.52, 10.6, 7.01], [7.02, 6.76, 7.93], [9.62, 9.41, 7.88], [5.81, 10.54, 8.62], [8.3, 8.44, 8.96], [5.63, 7.91, 9.43], [8.24, 5.87, 9.69], [6.83, 9.62, 10.51], [9.42, 7.09, 10.52], [5.43, 5.86, 11.32], [8.07, 7.87, 11.73], [5.31, 8.48, 11.94], [7.92, 10.47, 12.36], [6.53, 6.74, 13.14], [9.1, 9.25, 13.14], [5.14, 10.47, 13.93], [7.77, 8.53, 14.42], [10.13, 7.86, 14.51], [7.61, 5.92, 15.0], [6.22, 9.64, 15.79], [8.79, 7.14, 15.79], [9.98, 5.92, 16.57], [7.46, 7.86, 17.07], [9.82, 8.53, 17.15], [7.3, 10.47, 17.65], [5.91, 6.74, 18.43], [8.49, 9.25, 18.43], [9.67, 10.47, 19.21], [7.15, 8.52, 19.67], [9.53, 7.89, 19.86], [7.06, 5.92, 20.27], [5.58, 9.67, 21.11], [8.18, 7.15, 21.09], [9.38, 5.93, 21.9], [6.82, 7.96, 22.19], [9.24, 8.49, 22.67], [6.53, 10.52, 23.05], [5.44, 6.8, 23.69], [7.88, 9.43, 23.76], [8.84, 10.73, 24.66], [6.89, 8.26, 24.82], [7.23, 4.52, 43.58], [8.26, 1.25, 43.61], [8.26, 1.24, 40.37], [7.23, 4.52, 40.36], [7.23, 4.52, 37.06], [8.26, 1.24, 37.06], [8.26, 1.24, 33.77], [7.23, 4.52, 33.77], [7.19, 4.51, 30.5], [8.28, 1.23, 30.42], [8.2, 1.22, 27.07], [7.12, 4.74, 27.36], [9.29, 8.89, 43.58], [10.32, 5.61, 43.61], [0.04, 5.61, 40.37], [9.29, 8.89, 40.36], [9.29, 8.89, 37.06], [10.31, 5.61, 37.06], [10.31, 5.61, 33.77], [9.29, 8.89, 33.77], [9.33, 8.86, 30.45], [0.04, 5.5, 30.49], [10.21, 5.46, 27.27], [9.43, 8.6, 27.21], [3.12, 6.71, 43.58], [4.15, 3.43, 43.61], [4.15, 3.42, 40.37], [3.12, 6.71, 40.36], [3.12, 6.7, 37.06], [4.14, 3.42, 37.06], [4.14, 3.42, 33.77], [3.12, 6.7, 33.77], [3.12, 6.7, 30.5], [4.09, 3.41, 30.45], [4.17, 3.66, 27.09], [3.19, 6.74, 27.33], [5.18, 0.15, 43.58], [6.2, 7.8, 43.61], [6.21, 7.79, 40.37], [5.17, 0.15, 40.36], [5.17, 0.15, 37.06], [6.2, 7.79, 37.06], [6.2, 7.79, 33.77], [5.17, 0.15, 33.77], [5.17, 0.21, 30.45], [6.21, 7.88, 30.58], [6.29, 7.89, 27.4], [5.21, 0.37, 27.13], [1.06, 2.34, 43.58], [2.09, 9.98, 43.61], [2.09, 9.98, 40.37], [1.06, 2.34, 40.36], [1.06, 2.33, 37.06], [2.09, 9.98, 37.06], [2.09, 9.98, 33.77], [1.06, 2.33, 33.77], [1.05, 2.29, 30.48], [2.11, 10.02, 30.43], [2.17, 9.8, 27.08], [0.85, 2.24, 26.45]], "largest_force_eV_per_A": 0.071}, "notes_on_the_results": {"warnings": ["GdTaO₄'s bare levels, and so the dipole, are those of its partly filled plane, and may be far from a real surface's. So may the line-up, where the crystals hardly bond.", "The joined cell has rearranged, moving an atom of O in GdTaO₄ by 2.2 Å, and another search could end elsewhere."]}, "run_times": ["structure search with the learned potential PET-MAD and D3 (228 atoms): 656 s on 16 vCPUs (AMD EPYC).", "r²SCAN+rVV10 potentials and edges of a bulk crystal in our DFT code (12 atoms): 5 s on 16 vCPUs (AMD EPYC).", "HSE06 band edges of a bulk crystal in our DFT code (12 atoms): 31 s on 16 vCPUs (AMD EPYC).", "r²SCAN+rVV10 potentials and edges of a bulk crystal in our DFT code (2 atoms): 7 s on 16 vCPUs (Intel Xeon).", "HSE06 band edges of a bulk crystal in our DFT code (2 atoms): 6 s on 16 vCPUs (AMD EPYC).", "r²SCAN+rVV10 relaxation of a slab in our DFT code, 3 runs (168 to 228 atoms): 1,078 to 4,395 s each on 16 vCPUs (Intel Xeon).", "r²SCAN+rVV10 single point of a slab in our DFT code, 2 runs (168 to 228 atoms): 241 to 4,709 s each on 16 vCPUs (Intel Xeon).", "r²SCAN+rVV10 relaxation of a slab in our DFT code (60 atoms): 64 s on 16 vCPUs (Intel Xeon).", "r²SCAN+rVV10 single point of a slab in our DFT code (60 atoms): 68 s on 16 vCPUs (Intel Xeon)."]}